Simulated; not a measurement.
{"property": "how strain changes a point defect's energies", "host": "wurtzite AlN", "formula": "AlN", "defect": "B on a site of Al paired with Be on a site of Al", "symbol": "B_Al–Be_Al", "method": "Plane-wave PAW DFT, in a supercell of 300 sites with one k-point at Γ, Gaussian smearing of 0.01 eV and no symmetry, at 0 K and without vibrations, dispersion or spin–orbit coupling. Each charge starts from its own lowest site, structure and spin, which a search of many sites, rebonded shapes and random moves had found in r²SCAN and HSE06, without strain and with an older build. HSE06 relaxed the atoms to 0.005 eV/Å without strain, and to 0.01 at each strain of the series. DD-r²SCAN and r²SCAN each moved the atoms again, without strain. Each method has its own lattice and elastic constants, and its cutoff's middle is 510 eV in HSE06, 570 eV in DD-r²SCAN and 570 eV in r²SCAN. DD-r²SCAN is a dielectric-dependent global hybrid on r²SCAN, whose 23.6% of exact exchange is the inverse of r²SCAN's optical permittivity. G₀W₀ gives only the slope of the host's gap, on r²SCAN's orbitals and lattice and among 6×6×2 k-points, and warned that its gap or screening isn't converged. Each relaxed cell was searched for lower electronic states, with an open shell's net spin held. A strained one starts from the unstrained structure and magnetic order, so another form may come lower under strain. Dipoles come from the stress less the perfect supercell's, averaged over the defect's own symmetry. Charged formation energies have Kumagai and Oba's correction, with r²SCAN's static permittivity and its slope in the strain. Their dipoles take the band edge's own slope, in place of the program's estimated offset.", "known_error": "Against measurements, and as a share of their mean size, HSE06 missed the volumes of 12 dopants in Si, Ge, GaAs and diamond by 20% on average, the pressure shifts of 16 levels in Si, Ge, GaAs and InP by 19%, and the traceless dipoles of 6 defects in Si and diamond by 26%, with every clear sign right. Most of those levels' shifts are largely the band's own. No other host was checked, and so no oxide or nitride.", "definitions": "Strain and stress are positive in tension. The conventional cell's a lies along x and its b in the plane of x and y, and tensors are listed as xx, yy, zz, yz, xz and xy. The elastic dipole is minus the formation energy's slope in the strain, with the atoms' chemical potentials fixed. The relaxation volume is that energy's slope in the pressure, where 1 Å³ is 6.24 meV/GPa. It's the crystal's change of volume at a fixed number of sites. An atom's listed neighbours are only its nearest, and may leave out bonds that are over about a tenth longer. A charged defect's values depend on where its electrons go, and have the Fermi level tied to the valence band's top unless they name the conduction band. Where a strain splits either edge, dipoles and slopes take its mean, while the series takes the highest valence state and the lowest conduction one. Under biaxial strain the crystal is a film on the named plane with a free face, and under uniaxial stress a bar along the named direction with free sides, both by linear elasticity. Slopes are for the printed orientation under each equivalent plane or direction. The series takes at each sign the one that lowers the energy most, as if the defect could turn. Each charge is oriented and turned by itself, so the difference of two charges' printed slopes needn't be a level's. The values hold only for the printed form and its copies under the host's symmetry. Any form on an unlike site or along an unlike bond (basal instead of along c, or the reverse) wasn't strained, though it can lie close in energy and have slopes of the other sign.", "notes": ["By the search it can also take the charge +1, at which it wasn't strained."], "host_crystal": {"space_group": "P6_3mc", "a_b_c_Å": {"HSE06": [3.105, 3.105, 4.968], "DD-r²SCAN": [3.094, 3.094, 4.951], "r²SCAN": [3.107, 3.107, 4.979]}, "volume_per_atom_Å3": {"HSE06": 10.37, "DD-r²SCAN": 10.26, "r²SCAN": 10.41}, "bulk_modulus_GPa": {"HSE06": 212, "DD-r²SCAN": 220, "r²SCAN": 210}, "elastic_constants_in_HSE06_GPa": {"C11": 406, "C12": 140, "C13": 110, "C33": 381, "C44": 123, "C66": 133}, "band_gap_eV": {"HSE06": 5.62, "DD-r²SCAN": 6.79, "r²SCAN": 4.91}, "gap_under_pressure_meV_per_GPa": {"HSE06": 43.7, "DD-r²SCAN": 43.8, "r²SCAN": 42.1, "G₀W₀": 47.5}, "dipole_to_add_per_unit_charge_for_the_conduction_band_in_HSE06_eV": [12.2, 12.2, 4.4, 0.0, 0.0, 0.0]}, "states": [{"charge": 0, "net_spin_μB": 1, "structure_in_HSE06": {"point_group_within_0.04_Å": "1", "in_words": "One Be has 3 N at 1.69 to 1.70 Å, and lies 0.45 Å from a site of Al, which in the perfect crystal has 4 neighbours at a mean 1.89 Å. One B has 4 N at 1.60 to 1.66 Å, and lies on a site of Al, which in the perfect crystal has 4 neighbours at a mean 1.89 Å. The host's other largest moves are N by 0.46 Å. The largest moments, in μB, are 0.68 on N.", "nearest_atoms_Å": ["B 1.77 -0.09 -0.06", "Be -1.77 0.09 0.06", "N 0.61 -1.00 -0.68", "N 1.71 -0.10 1.58", "N 1.71 1.46 -0.61", "N 3.11 -0.91 -0.62", "N -1.43 -0.10 1.71", "N -2.92 -0.95 -0.64", "N -1.44 1.60 -0.64"]}, "Bader_charges_and_volumes_in_HSE06": "Be +1.71 e and 1.8 Å³; B +2.19 e and 2.0 Å³; the perfect host's Al +2.48 e and 3.7 Å³; the perfect host's N -2.48 e and 17.0 Å³", "elastic_dipole_eV": {"HSE06": [-11.8, -17.5, -15.7, 0.7, -1.6, -1.3], "DD-r²SCAN": [-11.8, -17.7, -15.8, 0.7, -1.6, -1.3], "r²SCAN": [-11.7, -17.0, -15.4, 0.6, -1.6, -1.3]}, "relaxation_volume_Å3": {"HSE06": -11.4, "DD-r²SCAN": -11.0, "r²SCAN": -11.3}, "slopes_of_the_formation_energy": {"meV_per_%_of_biaxial_strain": {"(0 0 1)": {"HSE06": 202, "DD-r²SCAN": 205, "r²SCAN": 203}}, "meV_per_%_of_strain_under_uniaxial_stress": {"[1 0 0]": {"HSE06": 35, "DD-r²SCAN": 35, "r²SCAN": 38}, "[1 1 0]": {"HSE06": 105, "DD-r²SCAN": 107, "r²SCAN": 104}, "[0 1 0]": {"HSE06": 75, "DD-r²SCAN": 77, "r²SCAN": 75}}}}, {"charge": -1, "net_spin_μB": 0, "structure_in_HSE06": {"point_group_within_0.1_Å": "1", "in_words": "One Be has 4 N at 1.79 to 1.97 Å, and lies on a site of Al, which in the perfect crystal has 4 neighbours at a mean 1.89 Å. One B has 4 N at 1.61 to 1.72 Å, and lies on a site of Al, which in the perfect crystal has 4 neighbours at a mean 1.89 Å.", "nearest_atoms_Å": ["B 1.52 -0.03 -0.01", "Be -1.52 0.03 0.01", "N 0.19 -0.79 -0.53", "N 1.56 -0.02 1.65", "N 1.56 1.56 -0.56", "N 2.94 -0.82 -0.56", "N -1.55 -0.01 1.80", "N -1.55 1.71 -0.60", "N -3.02 -0.88 -0.60"]}, "Bader_charges_and_volumes_in_HSE06": "Be +1.72 e and 1.8 Å³; B +2.17 e and 2.1 Å³", "elastic_dipole_eV": {"HSE06": [-14.6, -15.9, -23.7, 0.2, -0.3, -0.4], "DD-r²SCAN": [-14.5, -15.9, -23.9, 0.2, -0.3, -0.5], "r²SCAN": [-14.1, -15.4, -23.4, 0.2, -0.3, -0.5]}, "relaxation_volume_Å3": {"HSE06": -13.9, "DD-r²SCAN": -13.5, "r²SCAN": -13.7}, "relaxation_volume_with_the_Fermi_level_at_the_conduction_band_Å3": {"HSE06": -20.9, "DD-r²SCAN": -20.5, "r²SCAN": -20.5}, "slopes_of_the_formation_energy": {"meV_per_%_of_biaxial_strain": {"(0 0 1)": {"HSE06": 169, "DD-r²SCAN": 170, "r²SCAN": 166}}, "meV_per_%_of_strain_under_uniaxial_stress": {"[1 0 0]": {"HSE06": 52, "DD-r²SCAN": 52, "r²SCAN": 51}, "[1 1 0]": {"HSE06": 69, "DD-r²SCAN": 70, "r²SCAN": 69}, "[0 1 0]": {"HSE06": 59, "DD-r²SCAN": 60, "r²SCAN": 58}}}}], "levels": [{"transition": "(0/-1)", "above_the_valence_band_eV": {"HSE06": 1.47, "DD-r²SCAN": 2.03, "r²SCAN": 0.97}, "growth_of_its_distance_from_the_valence_band_meV_per_GPa": {"HSE06": -16, "DD-r²SCAN": -15, "r²SCAN": -15}, "growth_of_its_distance_from_the_conduction_band_meV_per_GPa": {"HSE06": 60, "DD-r²SCAN": 59, "r²SCAN": 57}}], "agreement_of_the_methods": "Each of the defect's volumes and slopes has 3 methods. Of the 13 that aren't close to zero, they agree on every sign, and their range is a median 3% of the largest size. They agree on the order of the charges' volumes.", "series_in_HSE06": {"hydrostatic_pressure": {"volume_change_%": [-1.5, 0.0, 1.5], "pressure_GPa": [3.27, 0.0, -3.08], "band_gap_eV": [5.761, 5.623, 5.485], "charge_0": {"change_in_formation_energy_meV": [-232, 0, 220], "mean_distance_from_Be_to_its_3_nearest_N_Å": [1.688, 1.697, 1.706], "mean_distance_from_B_to_its_4_nearest_N_Å": [1.629, 1.637, 1.645]}, "charge_-1": {"change_in_formation_energy_meV": [-285, 0, 271], "mean_distance_from_Be_to_its_4_nearest_N_Å": [1.837, 1.851, 1.865], "mean_distance_from_B_to_its_4_nearest_N_Å": [1.659, 1.668, 1.677]}, "(0/-1)_above_the_valence_band_eV": [1.418, 1.471, 1.522]}, "biaxial_strain_on_(0 0 1)": {"strain_%": [-2.0, -1.0, 0.0, 1.0, 2.0], "stress_GPa": [-10.51, -5.05, 0.0, 4.65, 8.92], "volume_change_per_unit_strain": 1.42, "band_gap_eV": [6.014, 5.84, 5.623, 5.405, 5.189], "rise_of_the_valence_top_beyond_its_mean_slope_meV": [28, -2, 0, -4, -15], "charge_0": {"change_in_formation_energy_meV": [-453, -214, 0, 191, 362], "mean_distance_from_Be_to_its_3_nearest_N_Å": [1.684, 1.69, 1.697, 1.704, 1.711], "mean_distance_from_B_to_its_4_nearest_N_Å": [1.624, 1.631, 1.637, 1.644, 1.651]}, "charge_-1": {"change_in_formation_energy_meV": [-410, -178, 0, 162, 308], "mean_distance_from_Be_to_its_4_nearest_N_Å": [1.821, 1.835, 1.851, 1.867, 1.886], "mean_distance_from_B_to_its_4_nearest_N_Å": [1.652, 1.66, 1.668, 1.676, 1.684]}, "(0/-1)_above_the_valence_band_eV": [1.514, 1.507, 1.471, 1.442, 1.418]}, "uniaxial_stress_along_[1 0 0]_unless_another_is_named": {"strain_%": [-1.0, 0.0, 1.0], "stress_GPa": [-3.53, 0.0, 3.35], "volume_change_per_unit_strain": 0.51, "band_gap_eV": [5.698, 5.623, 5.544], "charge_0": {"direction": ["[1 1 0]", null, "[1 0 0]"], "change_in_formation_energy_meV": [-106, 0, 31], "mean_distance_from_Be_to_its_3_nearest_N_Å": [1.692, 1.697, 1.698], "mean_distance_from_B_to_its_4_nearest_N_Å": [1.635, 1.637, 1.639]}, "charge_-1": {"direction": ["[1 1 0]", null, "[1 0 0]"], "change_in_formation_energy_meV": [-71, 0, 49], "mean_distance_from_Be_to_its_4_nearest_N_Å": [1.847, 1.851, 1.859], "mean_distance_from_B_to_its_4_nearest_N_Å": [1.665, 1.668, 1.67]}, "(0/-1)_above_the_valence_band_eV": [1.507, 1.471, 1.489]}}, "run_times": ["HSE06 relaxation and search for lower states of the perfect supercell, in the DFT code (300 atoms): 30 s on one H100.", "HSE06 relaxation and search for lower states, in the DFT code, 2 runs (300 atoms): 32 to 36 s each on one H100.", "HSE06 relaxations and searches for lower states under strain of the perfect supercell, in the DFT code, 4 runs (300 atoms): 50 to 97 s each on one H200.", "HSE06 relaxations and searches for lower states under strain, in the DFT code, 2 runs (300 atoms): 195 to 197 s each on one H100.", "DD-r²SCAN relaxation and search for lower states of the perfect supercell, in the DFT code (300 atoms): 43 s on one H200.", "DD-r²SCAN relaxation and search for lower states, in the DFT code, 2 runs (300 atoms): 40 to 41 s each on one H100.", "r²SCAN relaxation and search for lower states of the perfect supercell, in the DFT code (300 atoms): 66 s on 16 vCPUs (AMD EPYC).", "r²SCAN relaxation and search for lower states, in the DFT code, 2 runs (300 atoms): 133 to 207 s each on 16 vCPUs (AMD EPYC 9755, Intel Xeon 6975P-C)."]}